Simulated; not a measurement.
{"material": "Ni2B", "structure_type": "space group I4/mcm", "space_group": "I4/mcm (140)", "method": "Plane-wave PAW DFT, on a perfect, fully ordered crystal. r²SCAN, PBEsol and RPBE each relaxed it at 0 K within its space group, and searched its primitive cell for a lower electronic or magnetic state. Each keeps its own lattice. The main method is r²SCAN, whose lattice and moments any further method takes, with no such search. Spin–orbit coupling is left out unless it's named. The values are thermal means at 295 K over the interpolated bands' Fermi surface, of both spins. ρλ is the resistivity times the mean free path if every state has the same path, and at equal specularity and reflection a lower one usually means that walls and grain boundaries cost less. Its mean is that of the mean conductivity. The ballistic conductance is per area of the named plane. Sheets are counted in the double-zone scheme where the space group sticks bands together. A separate HSE06 run did search for a lower state, and the doubts give its result. These values have no lab check of their own.", "conventional_cell_by_method": {"r²SCAN": {"a_A": 4.9272, "c_A": 4.2122}, "PBEsol": {"a_A": 4.9192, "c_A": 4.2095}, "RPBE": {"a_A": 5.0109, "c_A": 4.2995}}, "primitive_cell_in_r²SCAN": {"vectors_A": [[-2.4636, 2.4636, 2.1061], [2.4636, -2.4636, 2.1061], [2.4636, 2.4636, -2.1061]], "fractional_sites": [["Ni", 0.669, 0.169, 0.838], ["Ni", 0.331, 0.831, 0.162], ["Ni", 0.169, 0.331, 0.5], ["Ni", 0.831, 0.669, 0.5], ["B", 0.25, 0.25, 0.0], ["B", 0.75, 0.75, 0.0]]}, "doubts": ["Some of these results are doubtful; see the notes after them."], "by_method": {"r²SCAN": {"rho_lambda_1e-16_ohm_m2": {"along a": 9.21, "along c": 5.85, "mean": 7.73}, "ballistic_conductance_1e15_S_m2": {"(001)": 1.1, "(100)": 0.819, "(110)": 0.882, "(101)": 1.04, "(111)": 1.02, "mean over all planes": 0.97}, "area_of_both_spins_per_A2": 39.5, "mean_speed_1e5_m_s": 4.07, "states_per_eV_and_atom": 0.57}, "PBEsol": {"rho_lambda_1e-16_ohm_m2": {"along a": 9.18, "along c": 5.84, "mean": 7.71}, "ballistic_conductance_1e15_S_m2": {"(001)": 1.1, "(100)": 0.821, "(110)": 0.886, "(101)": 1.05, "(111)": 1.02, "mean over all planes": 0.973}, "area_of_both_spins_per_A2": 39.7, "mean_speed_1e5_m_s": 3.91, "states_per_eV_and_atom": 0.595}, "RPBE": {"rho_lambda_1e-16_ohm_m2": {"along a": 9.34, "along c": 6.13, "mean": 7.95}, "ballistic_conductance_1e15_S_m2": {"(001)": 1.05, "(100)": 0.805, "(110)": 0.864, "(101)": 1.01, "(111)": 0.992, "mean over all planes": 0.943}, "area_of_both_spins_per_A2": 38.4, "mean_speed_1e5_m_s": 3.73, "states_per_eV_and_atom": 0.64}, "r²SCAN with spin–orbit coupling": {"rho_lambda_1e-16_ohm_m2": {"along a": 9.35, "along c": 5.84, "mean": 7.79}, "ballistic_conductance_1e15_S_m2": {"(001)": 1.1, "(100)": 0.81, "(110)": 0.87, "(101)": 1.04, "(111)": 1.02, "mean over all planes": 0.963}, "area_of_both_spins_per_A2": 39.3, "mean_speed_1e5_m_s": 4.03, "states_per_eV_and_atom": 0.571}, "LAK": {"rho_lambda_1e-16_ohm_m2": {"along a": 9.28, "along c": 5.84, "mean": 7.76}, "ballistic_conductance_1e15_S_m2": {"(001)": 1.1, "(100)": 0.814, "(110)": 0.876, "(101)": 1.04, "(111)": 1.02, "mean over all planes": 0.967}, "area_of_both_spins_per_A2": 39.4, "mean_speed_1e5_m_s": 4.04, "states_per_eV_and_atom": 0.574}, "TASK": {"rho_lambda_1e-16_ohm_m2": {"along a": 9.14, "along c": 5.87, "mean": 7.71}, "ballistic_conductance_1e15_S_m2": {"(001)": 1.1, "(100)": 0.824, "(110)": 0.886, "(101)": 1.04, "(111)": 1.02, "mean over all planes": 0.973}, "area_of_both_spins_per_A2": 39.7, "mean_speed_1e5_m_s": 4.35, "states_per_eV_and_atom": 0.533}, "HSE06": {"rho_lambda_1e-16_ohm_m2": {"along a": 8.94, "along c": 6.1, "mean": 7.74}, "ballistic_conductance_1e15_S_m2": {"(001)": 1.07, "(100)": 0.835, "(110)": 0.896, "(101)": 1.03, "(111)": 1.02, "mean over all planes": 0.969}, "area_of_both_spins_per_A2": 39.5, "mean_speed_1e5_m_s": 5.88, "states_per_eV_and_atom": 0.385}}, "mean_rho_lambda": {"range_across_methods_as_percent_of_their_mean": 3.2, "over_copper's_in_the_same_functional": {"r²SCAN": 1.18, "PBEsol": 1.18, "RPBE": 1.15, "r²SCAN with spin–orbit coupling": 1.18, "LAK": 1.18, "TASK": 1.17, "HSE06": 1.18}}, "sheets_in_r²SCAN_at_0_K_with_at_least_1_percent_of_the_area": [{"copies": 1, "form": "open", "percent_of_the_area": 51.0, "mean_speed_1e5_m_s": 4.89}, {"copies": 1, "form": "open", "percent_of_the_area": 36.0, "mean_speed_1e5_m_s": 2.93}, {"copies": 1, "form": "closed, around holes", "percent_of_the_area": 9.5, "mean_speed_1e5_m_s": 3.52}, {"copies": 1, "form": "closed, around electrons", "percent_of_the_area": 4.2, "mean_speed_1e5_m_s": 5.04}], "percent_of_the_projected_states_within_0.1_eV_of_the_Fermi_level_in_r²SCAN": {"Ni s": 3, "Ni p": 2, "Ni d": 80, "B s": 3, "B p": 11}, "notes_on_the_results": {"doubts": ["In HSE06 the program warned of a possible lower state, with a gap or unpaired spins, though true metals can get that warning too. A search of the primitive cell found one 4.2 meV an atom lower, with moments of up to 0.76 µB and a lower symmetry than the crystal's. All other HSE06 values here are of the higher state. In HSE06 the lower one's mean ρλ is 11.2e-16 Ω m², or 1.45 times the higher one's. Hybrids tend to overstate metals' magnetism, and no finer mesh was tried, so the real crystal may have no such state."]}, "run_times": ["r²SCAN relaxation of the crystal, with a search for lower electronic states, in the DFT code (6 atoms): 422 s on 32 vCPUs (Intel Xeon).", "PBEsol relaxation of the crystal, with a search for lower electronic states, in the DFT code (6 atoms): 337 s on 32 vCPUs (Intel Xeon).", "RPBE relaxation of the crystal, with a search for lower electronic states, in the DFT code (6 atoms): 438 s on 32 vCPUs (Intel Xeon).", "r²SCAN Fermi surface, in the DFT code (6 atoms): 17 s on 16 vCPUs (Intel Xeon).", "PBEsol Fermi surface, in the DFT code (6 atoms): 8 s on 16 vCPUs (AMD EPYC).", "RPBE Fermi surface, in the DFT code (6 atoms): 20 s on 16 vCPUs (Intel Xeon).", "r²SCAN with spin–orbit coupling Fermi surface, in the DFT code (6 atoms): 43 s on 16 vCPUs (Intel Xeon).", "LAK Fermi surface, in the DFT code (6 atoms): 15 s on 16 vCPUs (AMD EPYC).", "TASK Fermi surface, in the DFT code (6 atoms): 14 s on 16 vCPUs (AMD EPYC).", "HSE06 Fermi surface, in the DFT code (6 atoms): 25 s on 16 vCPUs (AMD EPYC).", "HSE06 Fermi surface after a search for lower electronic states, in the DFT code (6 atoms): 2,197 s on 16 vCPUs (Intel Xeon 6975P-C)."]}